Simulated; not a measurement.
{"material": "Pnma CaSnO₃(001) on F-43m GaAs(110)", "family": "junctions of semiconductors and insulators", "design": {"substrate": "GaAs", "film": "CaSnO3", "fit": 1}, "method": "One abrupt interface between two stoichiometric slabs in vacuum, at 0 K, with the film strained to the substrate. Indices are on the axes of each space group's standard setting. Each crystal was relaxed beforehand in r²SCAN+rVV10 in VASP. The learned potential PET-MAD ranked its faces and endings, and with D3 chose the arrangement, and but for magnetic metals and some other magnets set the film's thinning and inner displacements and each slab's far face, which DFT holds as they are. r²SCAN+rVV10 in our DFT code (PAW, 480 eV, dipole correction) relaxed up to 6 Å on each side of the interface, and the same atoms of each slab alone, for up to three pairs of endings. The values are those of the pair with the highest work of separation less the cost of its two cuts, which is the potential's less what the bare slabs gain in DFT. Band edges are those of the unstrained bulk crystals in HSE06, plus any spin–orbit shift from r²SCAN in VASP, lined up by the atoms' potentials in each slab's middle, and followed to the interface along any field there.", "check_against_measurements": {"summary": "The valence offsets were compared with published measurements on 103 pairs, whatever face was measured, and the conduction offsets on 40, many of them derived from measured gaps. They were 0.91 and 0.93 eV off (root mean square). Half of the valence offsets were within 0.38 eV, but 19 missed by over 1 eV, and the worst by 3.9 eV. Sorted afterwards, those with a face that is said to be made neutral by a partly filled plane, or with a warning of a field, did no better than predicting no change, and those with a gap of over 6 eV were about 1.2 eV off. The work and the dipole are unchecked. About a fifth of the library was added after this comparison: most of its magnets, ordered alloys and semimetals, every crystal of over 24 atoms, and those with Pr, Nd or a noble gas.", "properties": {"valence offset": {"bar": "missed, with a mean error in a change of 0.92 eV, against a bar of 0.35 and 1.76 for predicting no change", "least_change_taken_as_resolved": "0.95 eV"}, "conduction offset": {"bar": "missed, with a mean error in a change of 0.70 eV, against a bar of 0.35 and 1.42 for predicting no change", "least_change_taken_as_resolved": "0.95 eV"}}}, "known_limit": "Our DFT code often warns that a k-mesh, which is shifted off Γ, lacks the crystal's symmetry. For 107 bulk crystals with that warning, the HSE06 gaps were within 0.1 eV of VASP's. Its effect on the slabs is untested.", "warnings": ["Nothing tests how far the two crystals would react in time, or whether this interface could be grown. Other faces, endings or oxygen contents can give very different values."], "substrate": {"formula": "GaAs", "space_group": "F-43m", "lattice_lengths_A": [5.65, 5.65, 5.65], "face": "(110)", "cells_in_the_ending": 1, "outer_planes_before_relaxing": "GaAs, GaAs at 2.0 Å", "on_the_relaxed_bare_face": "each element's outermost atom lies at a depth of 0.0 Å for As and 0.7 Å for Ga", "hse06_gap_eV": 1.31, "r2scan_rvv10_gap_without_spin_orbit_coupling_eV": 1.02, "spin_orbit_coupling_included": true, "bare_ionisation_energy_eV": 5.17, "bare_electron_affinity_eV": 3.86}, "film": {"formula": "CaSnO3", "space_group": "Pnma", "lattice_lengths_A": [5.683, 7.885, 5.51], "face": "(001)", "cells_in_the_ending": 1, "outer_planes_before_relaxing": "O₂, O at 0.5 Å, Ca₂Sn₂ at 1.1 Å, O at 1.7 Å", "on_the_relaxed_bare_face": "each element's outermost atom lies at a depth of 0.0 Å for O, 0.5 Å for Ca and 1.0 Å for Sn", "note": "The lattice lengths are the unstrained crystal's, and the bare levels the strained film's.", "hse06_gap_eV": 4.21, "r2scan_rvv10_gap_without_spin_orbit_coupling_eV": 3.25, "spin_orbit_coupling_included": true, "bare_ionisation_energy_eV": 7.59, "bare_electron_affinity_eV": 3.38}, "fit": "1 cell of CaSnO₃(001) on 2 of GaAs(110), with [100] along [001], in 45.1 Å² and 118 atoms; the film is strained by +1.3% and −0.6% in the plane and −0.2% along its normal", "values": {"valence_offset_eV": -3.69, "conduction_offset_eV": -0.79, "work_of_separation_J_per_m2": 1.36, "shortest_distance_across_A": 1.96, "interface_dipole_eV": -1.27, "alignment": "staggered (type II), with the lower conduction edge in CaSnO₃ and the higher valence edge in GaAs"}, "standard_errors": {}, "definitions": {"valence_offset_eV": "The film's valence edge less the substrate's.", "conduction_offset_eV": "The film's conduction edge less the substrate's.", "work_of_separation_J_per_m2": "The energy to part the interface into two relaxed slabs, with the film still strained.", "shortest_distance_across_A": "The shortest distance between an atom of the substrate and one of the film.", "interface_dipole_eV": "How far joining raises the film's levels against the substrate's, from where a common vacuum level puts them."}, "search": ["the learned potential PET-MAD, with D3's dispersion, relaxed 32 placings, and has a work of separation of 1.38 J/m² for this one", "GaAs ends, before relaxing and in one cell of its face, in GaAs, GaAs at 2.0 Å", "CaSnO₃ ends, before relaxing and in one cell of its face, in O₂, O at 0.5 Å, Ca₂Sn₂ at 1.1 Å, O at 1.7 Å"], "other_endings": [], "bonding": "shortest distance across 1.96 Å (O–Ga, the film's atom first); contacts within 1.17 times their covalent radii and 0.7 Å of both atoms' shortest: O–Ga 4.4 per nm² at 1.96 Å, Ca–As 4.4 per nm² at 3.07–3.08 Å", "structure": {"cell_A": [[0.0, 5.65, 0.0], [-7.99, 0.0, 0.0], [0.0, 0.0, 56.0]], "symbols": "Ga As Ga As Ga As Ga As Ga As Ga As Ga As Ga As Ga As Ga As Ga As Ga As Ga As Ga As Ga As Ga As Ga As Ga As Ga As Ga As Ga As Ga As Ga As Ga As O O O Ca Sn Sn Ca O O O O O O Ca Sn Sn Ca O O O O O O Ca Sn Sn Ca O O O O O O Ca Sn Sn Ca O O O O O O Ca Sn Sn Ca O O O O O O Ca Sn Sn Ca O O O O O O Ca Sn Sn Ca O O O", "substrate_atoms": 48, "positions_from_the_learned_potential_A": [[-2.0, 2.42, 7.5], [-4.0, 1.23, 6.83], [-4.0, 0.01, 8.98], [-2.0, 4.25, 9.08], [-2.0, 2.81, 11.08], [-4.0, 1.39, 11.05], [-3.99, 0.0, 13.06], [-2.0, 4.24, 13.06], [-2.0, 2.82, 15.06], [-3.99, 1.41, 15.06], [-3.99, 0.0, 17.06], [-2.0, 4.24, 17.06], [-2.0, 2.82, 19.05], [-3.99, 1.41, 19.05], [-3.99, 0.0, 21.05], [-2.0, 4.24, 21.05], [-2.0, 2.82, 23.05], [-3.99, 1.41, 23.05], [-3.99, 5.64, 25.05], [-2.0, 4.23, 25.04], [-2.0, 2.86, 27.09], [-3.99, 1.43, 27.02], [-4.06, 5.55, 28.91], [-2.0, 4.15, 29.13], [-6.0, 2.42, 7.5], [-0.01, 1.23, 6.83], [-0.0, 0.01, 8.98], [-6.0, 4.25, 9.08], [-5.99, 2.81, 11.08], [-0.0, 1.39, 11.05], [-7.99, 0.0, 13.06], [-5.99, 4.24, 13.06], [-5.99, 2.82, 15.06], [0.0, 1.41, 15.06], [0.0, 0.0, 17.06], [-5.99, 4.24, 17.06], [-5.99, 2.82, 19.05], [-7.99, 1.41, 19.05], [-7.99, 0.0, 21.05], [-5.99, 4.24, 21.05], [-5.99, 2.82, 23.05], [0.0, 1.41, 23.05], [-0.0, 5.64, 25.05], [-5.99, 4.23, 25.04], [-5.99, 2.83, 27.05], [-0.01, 1.43, 27.02], [-7.93, 5.55, 28.91], [-5.99, 4.06, 29.11], [-0.09, 3.3, 49.17], [-3.91, 3.3, 49.17], [-6.0, 5.46, 48.92], [-2.0, 2.24, 48.41], [-4.07, 5.01, 48.22], [-7.92, 5.01, 48.22], [-6.0, 2.21, 48.68], [-2.0, 5.5, 48.12], [-7.64, 1.19, 47.26], [-4.36, 1.18, 47.26], [-7.65, 4.15, 46.43], [-4.34, 4.15, 46.43], [-2.0, 2.58, 46.14], [-6.0, 5.47, 45.54], [-4.0, 2.33, 45.56], [-0.0, 2.33, 45.56], [-2.0, 4.88, 45.47], [-6.0, 2.11, 45.0], [-0.45, 0.66, 44.44], [-3.56, 0.66, 44.44], [-0.44, 3.45, 43.87], [-3.57, 3.45, 43.87], [-6.0, 4.93, 43.34], [-2.0, 2.02, 42.86], [-4.0, 5.14, 42.78], [-0.0, 5.14, 42.78], [-6.0, 2.61, 42.71], [-2.0, 5.35, 42.23], [-7.57, 1.19, 41.7], [-4.43, 1.19, 41.7], [-7.57, 4.01, 41.12], [-4.43, 4.01, 41.11], [-2.0, 2.52, 40.59], [-6.0, 5.43, 40.11], [-4.0, 2.32, 40.03], [-0.0, 2.32, 40.03], [-2.0, 4.85, 39.96], [-6.0, 2.11, 39.48], [-0.43, 0.62, 38.95], [-3.57, 0.62, 38.95], [-0.44, 3.45, 38.37], [-3.57, 3.45, 38.37], [-6.0, 4.93, 37.84], [-2.0, 2.02, 37.36], [-4.0, 5.14, 37.28], [-0.0, 5.14, 37.28], [-6.0, 2.61, 37.21], [-2.0, 5.35, 36.73], [-7.57, 1.19, 36.2], [-4.43, 1.19, 36.2], [-7.61, 3.97, 35.59], [-4.39, 3.97, 35.59], [-2.0, 2.5, 34.94], [-6.0, 5.43, 34.68], [-4.02, 2.28, 34.49], [-7.98, 2.28, 34.49], [-2.0, 4.91, 34.53], [-6.0, 2.1, 33.94], [-0.16, 0.41, 33.67], [-3.84, 0.41, 33.67], [-0.29, 3.12, 32.56], [-3.72, 3.12, 32.56], [-6.0, 4.77, 32.31], [-2.0, 1.99, 31.35], [-4.0, 5.04, 31.97], [-0.0, 5.04, 31.96], [-6.0, 2.26, 31.62], [-2.0, 5.36, 31.92], [-7.81, 0.86, 30.59], [-4.18, 0.86, 30.6]], "relaxed_positions_A": [[-2.0, 2.42, 7.5], [-4.0, 1.23, 6.83], [-4.0, 0.01, 8.98], [-2.0, 4.25, 9.08], [-2.0, 2.81, 11.08], [-4.0, 1.39, 11.05], [-3.99, 0.0, 13.06], [-2.0, 4.24, 13.06], [-2.0, 2.82, 15.06], [-3.99, 1.41, 15.06], [-3.99, 0.0, 17.06], [-2.0, 4.24, 17.06], [-2.0, 2.82, 19.05], [-3.99, 1.41, 19.05], [-3.99, 0.0, 21.05], [-2.0, 4.24, 21.05], [-2.0, 2.82, 23.05], [-3.99, 1.41, 23.05], [-3.99, 5.65, 25.04], [-2.0, 4.23, 25.04], [-2.0, 2.87, 27.08], [-3.99, 1.44, 27.02], [-4.06, 5.58, 28.92], [-2.0, 4.18, 29.14], [-6.0, 2.42, 7.5], [-0.01, 1.23, 6.83], [-0.0, 0.01, 8.98], [-6.0, 4.25, 9.08], [-5.99, 2.81, 11.08], [-0.0, 1.39, 11.05], [-7.99, 0.0, 13.06], [-5.99, 4.24, 13.06], [-5.99, 2.82, 15.06], [0.0, 1.41, 15.06], [0.0, 0.0, 17.06], [-5.99, 4.24, 17.06], [-5.99, 2.82, 19.05], [-7.99, 1.41, 19.05], [-7.99, 0.0, 21.05], [-5.99, 4.24, 21.05], [-5.99, 2.82, 23.05], [0.0, 1.41, 23.05], [-0.01, 5.65, 25.04], [-5.99, 4.24, 25.04], [-5.99, 2.83, 27.04], [-0.01, 1.44, 27.02], [-7.93, 5.58, 28.92], [-5.99, 4.08, 29.12], [-0.08, 3.27, 49.16], [-3.91, 3.27, 49.16], [-5.99, 5.43, 48.91], [-2.0, 2.21, 48.4], [-4.07, 4.97, 48.21], [-7.92, 4.97, 48.21], [-5.99, 2.18, 48.67], [-2.0, 5.47, 48.11], [-7.64, 1.15, 47.25], [-4.36, 1.15, 47.24], [-7.65, 4.11, 46.41], [-4.34, 4.11, 46.42], [-2.0, 2.55, 46.12], [-5.99, 5.44, 45.53], [-4.0, 2.3, 45.55], [-0.0, 2.3, 45.55], [-2.0, 4.85, 45.45], [-6.0, 2.08, 44.99], [-0.45, 0.63, 44.43], [-3.56, 0.63, 44.43], [-0.44, 3.42, 43.86], [-3.57, 3.42, 43.85], [-6.0, 4.9, 43.33], [-2.0, 1.99, 42.85], [-4.0, 5.11, 42.77], [-0.0, 5.11, 42.77], [-6.0, 2.58, 42.7], [-2.0, 5.32, 42.22], [-7.56, 1.15, 41.69], [-4.43, 1.15, 41.69], [-7.56, 3.98, 41.1], [-4.43, 3.98, 41.1], [-2.0, 2.49, 40.58], [-6.0, 5.4, 40.1], [-4.0, 2.28, 40.02], [-0.0, 2.28, 40.02], [-2.0, 4.81, 39.94], [-6.0, 2.08, 39.47], [-0.43, 0.59, 38.94], [-3.57, 0.59, 38.94], [-0.44, 3.42, 38.35], [-3.57, 3.42, 38.35], [-6.0, 4.9, 37.83], [-2.0, 1.99, 37.35], [-4.0, 5.11, 37.27], [-0.0, 5.11, 37.27], [-6.0, 2.58, 37.19], [-2.0, 5.32, 36.71], [-7.56, 1.15, 36.19], [-4.43, 1.15, 36.19], [-7.59, 3.92, 35.61], [-4.4, 3.92, 35.61], [-2.0, 2.48, 34.96], [-6.0, 5.4, 34.66], [-4.02, 2.25, 34.48], [-7.98, 2.25, 34.48], [-2.0, 4.87, 34.48], [-6.0, 2.09, 33.93], [-0.14, 0.38, 33.69], [-3.86, 0.38, 33.69], [-0.32, 3.13, 32.59], [-3.69, 3.13, 32.59], [-6.0, 4.75, 32.31], [-2.0, 1.99, 31.3], [-4.0, 5.04, 31.95], [-0.0, 5.04, 31.95], [-6.0, 2.25, 31.59], [-2.0, 5.38, 31.94], [-7.81, 0.89, 30.62], [-4.18, 0.89, 30.62]], "largest_force_eV_per_A": 0.076}, "run_times": ["structure search with the learned potential PET-MAD and D3 (118 atoms): 320 s on 16 vCPUs (AMD EPYC).", "r²SCAN+rVV10 potentials and edges of a bulk crystal in our DFT code, 2 runs (2 to 20 atoms): 6 to 9 s each on 16 vCPUs (AMD EPYC, Intel Xeon).", "HSE06 band edges of a bulk crystal in our DFT code (2 atoms): 11 s on 16 vCPUs (Intel Xeon).", "HSE06 band edges of a bulk crystal in our DFT code (20 atoms): 8 s on 60 vCPUs (AMD EPYC).", "r²SCAN+rVV10 relaxation of a slab in our DFT code, 3 runs (48 to 118 atoms): 21 to 253 s each on 16 vCPUs (AMD EPYC).", "r²SCAN+rVV10 single point of a slab in our DFT code, 3 runs (48 to 118 atoms): 32 to 185 s each on 16 vCPUs (AMD EPYC, Intel Xeon)."]}